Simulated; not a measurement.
{"formula": "Ni5CuIn2", "space_group": "Pbam", "property": "magnetic ground state among collinear orders", "method": {"name": "r²SCAN", "program": "dft", "known_error": "On metals of V to Ni other than oxides and halides in our tests, it told rightly whether a magnet has a net moment or is an antiferromagnet in 82 of 96, made strong magnets' net moments 14% too large on average, and gave moments to 13 of 22 that have no magnetic order. Its competing phases and elements may have used any of our builds. Put on one zero, their energies agreed within 0.13 meV per atom in nine of ten, but about one magnetic run in fifty ended in another state."}, "notes": ["The moments are spins alone, and a site's is that within a sphere whose radius is about 0.4 of its atom's shortest bond.", "A label such as Ni1 counts that element's sites, in the structure's order.", "Moments that are too large can reverse the polarisation's sign, as they do in iron.", "In our tests r²SCAN made most magnetic metals' net moments too large, a few by over half. A weak moment can be several times too large, and even a large one may not be real."], "caution": "Some of these results are doubtful; see the notes after them.", "values": {"magnetic_order": "ferromagnetic", "kind_of_order_is_decided_in_this_method": false, "net_moment_μB_per_formula_unit": 0.69, "magnetisation_T": 0.079, "site_moments_μB": {"Ni1": 0.14, "Ni2": 0.19, "Ni3": 0.16}, "spin_polarisation_at_fermi_level_percent": -56, "list_of_orders": [{"order": "parallel spins", "energy_meV_per_magnetic_atom": 0}, {"order": "spins opposed in all of the Ni3–Ni3 pairs at 3.60 Å", "energy_meV_per_magnetic_atom": 2.2}, {"order": "no moments", "energy_meV_per_magnetic_atom": 3.8}]}, "structure": {"cell": {"a": 5.22, "b": 10.437, "c": 3.749}, "sites": [["Ni", "2a", 0, 0, 0], ["Ni", "4g", 0.0137, 0.2491, 0], ["Ni", "4h", 0.2406, 0.6237, 0.5], ["Cu", "2c", 0, 0.5, 0], ["In", "4h", 0.2382, 0.8725, 0.5]], "relaxed_in": "r²SCAN", "starting_structure": "a guess, made by putting other elements into a known structure and scaling its cell"}, "ground_state": {"method": "r²SCAN", "program": "dft", "energy_above_hull_meV_per_atom": 72}, "notes_on_the_results": {"notes": ["By their coarse meshes of k-points, the list's energies can be several meV off.", "The polarisation is averaged over about 0.1 eV, and is negative since it favours the minority spin.", "The magnetic order is undecided, since the lowest states are too close to rank with confidence. One of them has opposed spins and no net moment, and the values are for another. DFT often gives a metal weak moments that the real one lacks, so this one's may not be real.", "This is the lowest state found from 50 collinear starts. The list's distances and energies, per Ni, are from rougher runs with fewer k-points, on the structure relaxed from parallel spins. With the full k-points, and relaxed only where that promised a gain, the best other state lies 2.5 meV per Ni higher."]}}